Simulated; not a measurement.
{"material": "Pm-3m SrTiO₃(100) on P-3m1 La₂O₂S(01-11)", "family": "junctions of semiconductors and insulators", "design": {"substrate": "La2O2S", "film": "SrTiO3", "fit": 1}, "method": "One abrupt interface between two stoichiometric slabs in vacuum, at 0 K, with the film strained to the substrate. Indices are on the axes of each space group's standard setting. Each crystal was relaxed beforehand in r²SCAN+rVV10 in VASP. The learned potential PET-MAD ranked its faces and endings, and with D3 chose the arrangement, and but for magnetic metals and some other magnets set the film's thinning and inner displacements and each slab's far face, which DFT holds as they are. r²SCAN+rVV10 in our DFT code (PAW, 480 eV, dipole correction) relaxed up to 6 Å on each side of the interface, and the same atoms of each slab alone, for up to three pairs of endings. The values are those of the pair with the highest work of separation less the cost of its two cuts, which is the potential's less what the bare slabs gain in DFT. Band edges are those of the unstrained bulk crystals in HSE06, plus any spin–orbit shift from r²SCAN in VASP, lined up by the atoms' potentials in each slab's middle, and followed to the interface along any field there.", "check_against_measurements": {"summary": "The valence offsets were compared with published measurements on 103 pairs, whatever face was measured, and the conduction offsets on 40, many of them derived from measured gaps. They were 0.91 and 0.93 eV off (root mean square). Half of the valence offsets were within 0.38 eV, but 19 missed by over 1 eV, and the worst by 3.9 eV. Sorted afterwards, those with a face that is said to be made neutral by a partly filled plane, or with a warning of a field, did no better than predicting no change, and those with a gap of over 6 eV were about 1.2 eV off. The work and the dipole are unchecked. About a fifth of the library was added after this comparison: most of its magnets, ordered alloys and semimetals, every crystal of over 24 atoms, and those with Pr, Nd or a noble gas.", "properties": {"valence offset": {"bar": "missed, with a mean error in a change of 0.92 eV, against a bar of 0.35 and 1.76 for predicting no change", "least_change_taken_as_resolved": "0.95 eV"}, "conduction offset": {"bar": "missed, with a mean error in a change of 0.70 eV, against a bar of 0.35 and 1.42 for predicting no change", "least_change_taken_as_resolved": "0.95 eV"}}}, "warnings": ["Nothing tests how far the two crystals would react in time, or whether this interface could be grown. Other faces, endings or oxygen contents can give very different values."], "substrate": {"formula": "La2O2S", "space_group": "P-3m1", "lattice_lengths_A": [4.042, 4.042, 6.931], "face": "(01-11)", "cells_in_the_ending": 1, "outer_planes_before_relaxing": "O, LaS at 0.8 Å, La at 1.1 Å, O at 1.8 Å", "on_the_relaxed_bare_face": "each element's outermost atom lies at a depth of 0.0 Å for O, 0.5 Å for La and 0.6 Å for S", "hse06_gap_eV": 4.08, "r2scan_rvv10_gap_without_spin_orbit_coupling_eV": 3.34, "spin_orbit_coupling_included": true, "bare_ionisation_energy_eV": 5.66, "bare_electron_affinity_eV": 1.58}, "film": {"formula": "SrTiO3", "space_group": "Pm-3m", "lattice_lengths_A": [3.902, 3.902, 3.902], "face": "(100)", "cells_in_the_ending": 1, "outer_planes_before_relaxing": "TiO₂, SrO at 2.0 Å", "on_the_relaxed_bare_face": "each element's outermost atom lies at a depth of 0.0 Å for O, 0.1 Å for Ti and 1.9 Å for Sr", "note": "The lattice lengths are the unstrained crystal's, and the bare levels the strained film's.", "hse06_gap_eV": 3.34, "r2scan_rvv10_gap_without_spin_orbit_coupling_eV": 2.27, "spin_orbit_coupling_included": true, "bare_ionisation_energy_eV": 7.16, "bare_electron_affinity_eV": 3.83}, "fit": "4 cells of SrTiO₃(100) on 2 of La₂O₂S(01-11), with [010] along [2-1-10], in 62.8 Å² and 160 atoms; the film is strained by +3.6% and −0.5% in the plane and −0.7% along its normal", "values": {"valence_offset_eV": -0.71, "conduction_offset_eV": -1.46, "work_of_separation_J_per_m2": 1.54, "shortest_distance_across_A": 1.96, "interface_dipole_eV": 0.79, "alignment": "staggered (type II), with the lower conduction edge in SrTiO₃ and the higher valence edge in La₂O₂S"}, "standard_errors": {}, "definitions": {"valence_offset_eV": "The film's valence edge less the substrate's.", "conduction_offset_eV": "The film's conduction edge less the substrate's.", "work_of_separation_J_per_m2": "The energy to part the interface into two relaxed slabs, with the film still strained.", "shortest_distance_across_A": "The shortest distance between an atom of the substrate and one of the film.", "interface_dipole_eV": "How far joining raises the film's levels against the substrate's, from where a common vacuum level puts them."}, "search": ["the learned potential PET-MAD, with D3's dispersion, relaxed 32 placings of 2 pairs of endings, and has a work of separation of 1.61 J/m² for this one", "La₂O₂S ends, before relaxing and in one cell of its face, in O, LaS at 0.8 Å, La at 1.1 Å, O at 1.8 Å", "SrTiO₃ ends, before relaxing and in one cell of its face, in TiO₂, SrO at 2.0 Å"], "other_endings": ["in the same DFT with SrTiO₃ ending in SrO, TiO₂ at 2.0 Å, which ranks 0.44 J/m² behind: valence offset −0.42 eV, conduction offset −1.17 eV, dipole −1.48 eV and work of separation 1.08 J/m², with a bare ionisation energy of 4.60 eV for SrTiO₃ and Sr–O nearest across (its joined cell's furthest atom, of Sr, moved 0.35 Å)"], "bonding": "shortest distance across 1.96 Å (Ti–O, the film's atom first); contacts within 1.17 times their covalent radii and 0.7 Å of both atoms' shortest: Ti–O 3.2 per nm² at 1.96 Å, O–La 9.6 per nm² at 2.56–2.90 Å, Ti–S 3.2 per nm² at 2.66–2.68 Å", "structure": {"cell_A": [[4.042, 0.0, 0.0], [0.0, 15.531, 0.0], [0.0, 0.0, 50.4]], "symbols": "O La S La O O La S La O O La S La O O La S La O O La S La O O La S La O O La S La O O La S La O O La S La O O La S La O O La S La O O La S La O Sr O Ti O O Sr O Ti O O Sr O Ti O O Sr O Ti O O Sr O Ti O O Sr O Ti O O Sr O Ti O O Sr O Ti O O Sr O Ti O O Sr O Ti O O Sr O Ti O O Sr O Ti O O Sr O Ti O O Sr O Ti O O Sr O Ti O O Sr O Ti O O Sr O Ti O O Sr O Ti O O Sr O Ti O O Sr O Ti O O", "substrate_atoms": 60, "positions_from_the_learned_potential_A": [[4.04, 3.5, 7.12], [2.02, 2.42, 7.65], [4.04, 0.06, 7.7], [4.04, 5.59, 8.07], [2.02, 4.56, 8.82], [2.02, 1.91, 9.99], [4.04, 0.81, 10.72], [4.04, 6.31, 10.93], [2.02, 4.05, 11.12], [0.0, 2.96, 11.83], [4.04, 0.32, 13.11], [0.0, 6.99, 13.86], [2.02, 4.73, 14.03], [4.04, 2.48, 14.2], [2.02, 1.38, 14.95], [4.04, 6.51, 16.23], [2.02, 5.42, 16.99], [0.0, 3.16, 17.15], [2.02, 0.9, 17.32], [2.02, 7.57, 18.08], [2.1, 4.97, 19.34], [0.07, 3.88, 20.12], [2.02, 1.6, 20.26], [2.12, 7.1, 20.43], [0.13, 6.03, 21.21], [0.2, 3.38, 22.41], [2.09, 2.31, 23.19], [3.75, 0.03, 23.31], [0.36, 5.6, 23.61], [2.43, 4.49, 23.99], [2.02, 11.27, 7.12], [4.04, 10.19, 7.65], [2.02, 7.83, 7.7], [2.02, 13.36, 8.07], [4.04, 12.32, 8.82], [4.04, 9.67, 9.99], [2.02, 8.57, 10.72], [2.02, 14.08, 10.93], [4.04, 11.81, 11.12], [2.02, 10.73, 11.83], [2.02, 8.09, 13.11], [2.02, 14.76, 13.86], [0.0, 12.5, 14.03], [2.02, 10.24, 14.2], [0.0, 9.15, 14.95], [2.02, 14.27, 16.23], [0.0, 13.18, 16.99], [2.02, 10.92, 17.15], [4.04, 8.66, 17.32], [0.0, 15.34, 18.08], [3.96, 12.73, 19.34], [1.95, 11.64, 20.12], [4.04, 9.37, 20.27], [3.94, 14.87, 20.42], [1.88, 13.79, 21.2], [1.82, 11.17, 22.43], [3.98, 10.08, 23.22], [2.3, 7.81, 23.32], [1.64, 13.37, 23.59], [3.61, 12.24, 24.06], [1.12, 13.89, 43.06], [2.96, 11.97, 43.28], [3.12, 11.95, 41.4], [0.97, 11.96, 41.36], [3.01, 13.9, 41.35], [1.05, 13.9, 39.36], [3.0, 11.96, 39.41], [3.03, 11.96, 37.49], [1.0, 11.96, 37.49], [3.03, 13.9, 37.49], [1.0, 13.9, 35.55], [3.03, 11.96, 35.55], [3.03, 11.96, 33.62], [1.0, 11.96, 33.62], [3.03, 13.9, 33.62], [1.0, 13.9, 31.68], [3.03, 11.96, 31.68], [2.97, 11.94, 29.76], [1.12, 11.96, 29.74], [3.1, 13.91, 29.68], [1.1, 13.88, 27.77], [3.26, 11.87, 27.81], [3.13, 11.87, 25.93], [1.31, 11.96, 25.94], [3.06, 13.96, 26.0], [1.12, 10.01, 43.06], [2.96, 8.08, 43.28], [3.12, 8.07, 41.4], [0.97, 8.08, 41.36], [3.01, 10.02, 41.35], [1.05, 10.02, 39.36], [3.0, 8.08, 39.41], [3.03, 8.08, 37.49], [1.0, 8.08, 37.49], [3.03, 10.02, 37.49], [1.0, 10.02, 35.55], [3.03, 8.08, 35.55], [3.03, 8.08, 33.62], [1.0, 8.08, 33.62], [3.03, 10.02, 33.62], [1.0, 10.02, 31.68], [3.03, 8.08, 31.68], [2.9, 8.07, 29.77], [1.04, 8.08, 29.75], [3.09, 10.02, 29.79], [0.94, 9.96, 27.82], [3.02, 8.2, 27.81], [2.78, 8.01, 25.95], [1.01, 8.06, 26.04], [3.2, 9.99, 25.62], [1.12, 6.13, 43.06], [2.96, 4.2, 43.28], [3.12, 4.19, 41.4], [0.97, 4.19, 41.36], [3.01, 6.14, 41.35], [1.05, 6.14, 39.36], [3.0, 4.2, 39.41], [3.03, 4.2, 37.49], [1.0, 4.2, 37.49], [3.03, 6.14, 37.49], [1.0, 6.14, 35.55], [3.03, 4.2, 35.55], [3.03, 4.2, 33.62], [1.0, 4.2, 33.62], [3.03, 6.14, 33.62], [1.0, 6.14, 31.68], [3.03, 4.2, 31.68], [3.08, 4.18, 29.77], [0.93, 4.2, 29.76], [3.02, 6.15, 29.69], [0.84, 6.1, 27.8], [2.88, 4.1, 27.82], [2.67, 4.13, 25.92], [0.83, 4.21, 26.0], [3.04, 6.15, 25.96], [1.12, 2.24, 43.06], [2.96, 0.32, 43.28], [3.12, 0.3, 41.4], [0.97, 0.31, 41.36], [3.01, 2.26, 41.35], [1.05, 2.25, 39.36], [3.0, 0.32, 39.41], [3.03, 0.31, 37.49], [1.0, 0.31, 37.49], [3.03, 2.26, 37.49], [1.0, 2.26, 35.55], [3.03, 0.31, 35.55], [3.03, 0.31, 33.62], [1.0, 0.31, 33.62], [3.03, 2.26, 33.62], [1.0, 2.26, 31.68], [3.03, 0.31, 31.68], [2.95, 0.31, 29.76], [1.07, 0.3, 29.75], [3.03, 2.26, 29.81], [0.99, 2.23, 27.85], [3.08, 0.48, 27.82], [3.28, 0.28, 25.95], [1.03, 0.34, 26.03], [2.9, 2.27, 25.59]], "relaxed_positions_A": [[4.04, 3.5, 7.12], [2.02, 2.42, 7.65], [4.04, 0.06, 7.7], [4.04, 5.59, 8.07], [2.02, 4.56, 8.82], [2.02, 1.91, 9.99], [4.04, 0.81, 10.72], [4.04, 6.31, 10.93], [2.02, 4.05, 11.12], [0.0, 2.96, 11.83], [4.04, 0.32, 13.11], [0.0, 6.99, 13.86], [2.02, 4.73, 14.03], [4.04, 2.48, 14.2], [2.02, 1.38, 14.95], [4.04, 6.51, 16.23], [2.02, 5.42, 16.99], [0.0, 3.16, 17.15], [2.02, 0.9, 17.32], [2.02, 7.57, 18.08], [2.09, 4.95, 19.36], [0.07, 3.86, 20.12], [2.02, 1.59, 20.27], [2.11, 7.09, 20.44], [0.12, 6.01, 21.23], [0.19, 3.35, 22.44], [2.09, 2.29, 23.2], [3.76, 0.01, 23.36], [0.35, 5.57, 23.61], [2.42, 4.46, 24.04], [2.02, 11.27, 7.12], [4.04, 10.19, 7.65], [2.02, 7.83, 7.7], [2.02, 13.36, 8.07], [4.04, 12.32, 8.82], [4.04, 9.67, 9.99], [2.02, 8.57, 10.72], [2.02, 14.08, 10.93], [4.04, 11.81, 11.12], [2.02, 10.73, 11.83], [2.02, 8.09, 13.11], [2.02, 14.76, 13.86], [0.0, 12.5, 14.03], [2.02, 10.24, 14.2], [0.0, 9.15, 14.95], [2.02, 14.27, 16.23], [0.0, 13.18, 16.99], [2.02, 10.92, 17.15], [4.04, 8.66, 17.32], [0.0, 15.34, 18.08], [3.97, 12.71, 19.36], [1.95, 11.62, 20.12], [4.04, 9.36, 20.29], [3.95, 14.85, 20.43], [1.89, 13.78, 21.22], [1.83, 11.13, 22.45], [3.98, 10.06, 23.23], [2.3, 7.79, 23.37], [1.65, 13.34, 23.59], [3.63, 12.22, 24.11], [1.12, 13.87, 43.11], [2.96, 11.95, 43.33], [3.13, 11.93, 41.45], [0.97, 11.94, 41.41], [3.01, 13.88, 41.4], [1.05, 13.88, 39.41], [3.0, 11.94, 39.46], [3.03, 11.94, 37.54], [1.01, 11.94, 37.54], [3.03, 13.88, 37.54], [1.01, 13.88, 35.6], [3.03, 11.94, 35.6], [3.03, 11.94, 33.66], [1.01, 11.94, 33.66], [3.03, 13.88, 33.66], [1.01, 13.88, 31.72], [3.03, 11.94, 31.72], [2.97, 11.92, 29.79], [1.12, 11.94, 29.79], [3.1, 13.89, 29.72], [1.09, 13.84, 27.81], [3.26, 11.84, 27.86], [3.13, 11.84, 25.96], [1.31, 11.93, 25.99], [3.07, 13.93, 26.05], [1.12, 9.99, 43.11], [2.96, 8.06, 43.33], [3.13, 8.05, 41.45], [0.97, 8.06, 41.41], [3.01, 10.0, 41.4], [1.05, 10.0, 39.41], [3.0, 8.06, 39.46], [3.03, 8.06, 37.54], [1.01, 8.06, 37.54], [3.03, 10.0, 37.54], [1.01, 10.0, 35.6], [3.03, 8.06, 35.6], [3.03, 8.06, 33.66], [1.01, 8.06, 33.66], [3.03, 10.0, 33.66], [1.01, 10.0, 31.72], [3.03, 8.06, 31.72], [2.9, 8.05, 29.8], [1.04, 8.06, 29.8], [3.09, 10.0, 29.84], [0.95, 9.94, 27.85], [3.02, 8.19, 27.86], [2.78, 7.98, 25.98], [1.0, 8.03, 26.09], [3.21, 9.96, 25.66], [1.12, 6.11, 43.11], [2.96, 4.18, 43.33], [3.13, 4.17, 41.45], [0.97, 4.17, 41.41], [3.01, 6.12, 41.4], [1.05, 6.12, 39.41], [3.0, 4.18, 39.46], [3.03, 4.18, 37.54], [1.01, 4.18, 37.54], [3.03, 6.12, 37.54], [1.01, 6.12, 35.6], [3.03, 4.18, 35.6], [3.03, 4.18, 33.66], [1.01, 4.18, 33.66], [3.03, 6.12, 33.66], [1.01, 6.12, 31.72], [3.03, 4.18, 31.72], [3.09, 4.15, 29.8], [0.93, 4.18, 29.8], [3.02, 6.13, 29.74], [0.84, 6.07, 27.84], [2.88, 4.08, 27.87], [2.67, 4.1, 25.95], [0.83, 4.18, 26.05], [3.03, 6.13, 26.0], [1.12, 2.23, 43.11], [2.96, 0.3, 43.33], [3.13, 0.28, 41.45], [0.97, 0.29, 41.41], [3.01, 2.24, 41.4], [1.05, 2.23, 39.41], [3.0, 0.3, 39.46], [3.03, 0.3, 37.54], [1.01, 0.3, 37.54], [3.03, 2.24, 37.54], [1.01, 2.24, 35.6], [3.03, 0.3, 35.6], [3.03, 0.3, 33.66], [1.01, 0.3, 33.66], [3.03, 2.24, 33.66], [1.01, 2.24, 31.72], [3.03, 0.3, 31.72], [2.95, 0.28, 29.79], [1.07, 0.28, 29.8], [3.03, 2.24, 29.86], [0.99, 2.21, 27.87], [3.08, 0.47, 27.86], [3.29, 0.25, 25.98], [1.03, 0.3, 26.09], [2.89, 2.24, 25.63]], "largest_force_eV_per_A": 0.048}, "run_times": ["structure search with the learned potential PET-MAD and D3 (160 atoms): 334 s on 16 vCPUs (AMD EPYC).", "r²SCAN+rVV10 potentials and edges of a bulk crystal in our DFT code, 2 runs (5 atoms): 4 to 5 s each on 16 vCPUs (AMD EPYC).", "HSE06 band edges of a bulk crystal in our DFT code, 2 runs (5 atoms): 5 to 8 s each on 16 vCPUs (AMD EPYC, Intel Xeon).", "r²SCAN+rVV10 relaxation of a slab in our DFT code, 5 runs (60 to 160 atoms): 75 to 727 s each on 16 vCPUs (AMD EPYC, Intel Xeon).", "r²SCAN+rVV10 single point of a slab in our DFT code, 5 runs (60 to 160 atoms): 48 to 377 s each on 16 vCPUs (AMD EPYC, Intel Xeon)."]}